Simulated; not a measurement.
{"formula": "Ta3AsSe3", "space_group": "P6_3/m", "property": "Bader charges", "method": {"name": "r²SCAN, with Bader's analysis of the density", "program": "our DFT code", "known_error": "In our tests on over 100 crystals, our DFT code's and VASP's mean charges of an element differed by 0.01 e in the median, and by about 0.3 e at most, in perchlorates, where our DFT code's match a calculation with all the electrons."}, "notes": ["A Bader charge is not an oxidation state: in a salt it's usually smaller, and in an alloy it also counts how the atoms share the space.", "Our own script averages the atoms' charges, and gives any maximum of the density on a bond between two like atoms of a non-metal or metalloid to those atoms.", "Electrons between the atoms, as in an electride, count as an atom's unless the density has a maximum there.", "The values leave out spin–orbit coupling."], "structure": {"cell": {"a": 10.011, "c": 3.453}, "sites": [["Ta", "6h", 0.4939, 0.116, 0.25], ["As", "2c", "1/3", "2/3", 0.25], ["Se", "6h", 0.3382, 0.2815, 0.25]], "relaxed_in": "r²SCAN", "starting_structure": "a guess, made by putting other elements into another crystal's structure, and relaxing or resizing it with learned potentials"}, "values": {"mean_charges_e": {"Ta": 1.32, "As": -1.29, "Se": -0.89}, "mean_basin_volumes_Å3": {"Ta": 14.4, "As": 20.6, "Se": 26.6}}, "ground_state": {"method": "r²SCAN", "program": "our DFT code", "energy_above_hull_meV_per_atom": 0, "magnetic_order": "none"}, "notes_on_the_results": {"notes": ["The basins leave out 4% of the cell, where the density is under 0.001 electrons per bohr³."]}, "run_times": {"this_property": ["Our DFT code, r²SCAN single point with Bader charges (14 atoms, 350 k-points): 15 s on 16 vCPUs (AMD EPYC)."]}}